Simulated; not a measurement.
{"reaction": "Rh(hfac)(CO)2 + SiH2Cl2 → RhH(CO)2 + SiHCl2OC(CF3)(CHC(CF3)(O))", "what": "Exchange of ligands in the gas: hfac on Rh changes places with H on the Si of SiH2Cl2.", "abbreviations": {"hfac": "hexafluoroacetylacetonate, C5HO2F6"}, "about": "One reaction of two uncharged molecules in the gas. The first is a precursor for atomic layer or chemical vapour deposition, a fragment of one or the product of its earlier exchanges, and the other a co-reactant, etchant, by-product or radical that it may meet. Such reactions run where doses overlap, and are only analogues of those on a surface. The reaction was listed by rule, so the same pair may react faster in another way, and its molecules may never have been made. Each is taken as a monomer, though some, such as BH3 and many of Al's, dimerise. Formulas show which atoms are joined, and no multiple bonds.", "method": {"program": "PySCF 2.15.1, in Gaussian basis sets with density fitting. Elements beyond Kr have scalar-relativistic core potentials, and lighter ones no relativity.", "search": "The learned potential OrbMol-v2 searched each molecule's shapes, conformers and spins. It sought the path from random guesses with the bonds half made, and by drawing the free molecules together, and followed each saddle down on both sides. Isomers of one complex are taken to interconvert freely.", "structures": "The lowest few forms of each molecule and the lowest path's saddles were relaxed in ωB97X-D3(BJ), in def2-TZVP with def2-SVP on C and H. So were that path's intermediates, and the reactants' complex and the deepest one where the potential binds them by over 34 kJ/mol, in one whole spin. That functional also gave the harmonic vibrations (by finite differences), the dipoles, the Mayer bond orders and the Hirshfeld charges, whose free atoms are spherical, spin-restricted Hartree–Fock ones.", "energies": "Single points on those structures in def2-TZVPD, with no counterpoise correction. ωB97M-V is the main method, and each molecule has the spin that is lowest in it. Open shells are unrestricted, and so is a singlet saddle, pair's complex or molecule with a partly filled d shell, where ωB97X-D3(BJ) finds that lower. Those states were tested for stability only in that functional, from which the others start. The d⁰ molecules of Cr, Ru and Os were tested too, unless a doubt says otherwise, but are taken as open shells only where all four functionals prefer that by 8 kJ/mol or more, since exact exchange favours it. Other singlet molecules are restricted and untested. r²SCAN has no exact exchange, and usually puts barriers too low. Spin–orbit coupling is left out, but for the levels of free O, OH and halogen atoms, which are from separate first-order PBE0 runs in our DFT code.", "thermal_terms": "Ideal gases at 1 bar, of rigid rotors with unscaled harmonic vibrations, each in one conformer. The entropy of modes under about 100 cm⁻¹ is damped by Grimme's formula. All the methods share these terms.", "rates": "Transition-state theory from the free reactants over each saddle, with Eckart's tunnelling. That is in series with their meeting, as hard spheres 5 Å across, and with the products' parting, by detailed balance with such a meeting (or for a single product, with its falling apart at kT/h). They're forward rates, in the limit of high pressure, with any complex in a steady state. An error of 10 kJ/mol changes one eightfold at 300 °C. The shared entropies' error can be tenfold too, and isn't in the spread."}, "known_errors": ["Against measurements on small molecules, ωB97M-V missed three of our five marks. Its reaction enthalpies are off by 7 kJ/mol on average (8%) in 27 cases with no transition metal, which passed, and by 20 (24%) in 14 with one, which missed. Its 16 rates of abstraction are off threefold on average, which passed. Its 12 other rates are off twentyfold, and their changes between like cases by 106%, which missed. The worst are its only two of transition metals: Ti(NMe2)4 with NH3 is ten million times too slow, for no known reason, and Fe(CO)4 with H2, which changes spin, 20,000 times too fast. Its 20 activation energies are off by 7 kJ/mol (42%), which missed. In that order CCSD(T), which lacks that Ti case, is off by 6%, 16%, elevenfold, eightfold and 21%. Four more cases have no calculated rate. Nearly all the rates are of silanes and germanes, and none is of Mo, W, Ru, Rh or Ir, nor of an exchange between centres, a silylation, an addition to an oxo or a transfer of O.", "In 47 random cases with a rate, most of them small, a separate search from other random starts gave one over ten times higher in 1 (2%), by 300,000 times, and over ten times lower in 2.", "DFT refines only the potential's lowest saddle for a stage, unless that fails. "], "molecules": {"Rh(hfac)(CO)2": {"spin": "singlet", "reacting_bonds": ["Rh–O 2.05 Å, order 0.37; summed over that group's 2 donor atoms, 0.74"], "charges_e": ["Rh +0.25"], "dipole_D": 1.22, "symmetry_number": 2}, "SiH2Cl2": {"spin": "singlet", "reacting_bonds": ["Si–H 1.47 Å, order 0.94"], "charges_e": ["Si +0.35"], "dipole_D": 1.23, "symmetry_number": 2}, "RhH(CO)2": {"spin": "singlet", "reacting_bonds": ["Rh–H 1.52 Å, order 0.92"], "charges_e": ["Rh +0.08"], "dipole_D": 1.56, "symmetry_number": 1}, "SiHCl2OC(CF3)(CHC(CF3)(O))": {"spin": "singlet", "reacting_bonds": ["Si–O 1.66 Å, order 1.03; summed over that group's 2 donor atoms, 1.12"], "charges_e": ["Si +0.41"], "dipole_D": 0.62, "symmetry_number": 1}}, "reaction_enthalpy_at_298_K_kJ_mol": {"ωB97M-V": 93.7, "PW6B95-D3(BJ)": 98.4, "PBE0-D3(BJ)": 104.5, "r²SCAN-D4": 120.2, "range": "26.5 kJ/mol, 25% of their mean size", "signs": "agree"}, "of_which_zero_point_kJ_mol": -6.0, "reaction_entropy_at_298_K_J_mol_K": 36.3, "ωB97M-V_reaction_free_energy_at_1_bar_kJ_mol": {"100 °C": 80.4, "200 °C": 77.1, "300 °C": 73.8, "400 °C": 70.5}, "paths": [{"whole_spin": "singlet", "tries": 216, "path": "The lowest found. A lower one may exist.", "stages": [{"saddle_between": "the reactants' complex and the products' complex, by descents on the potential, whose saddle is like this one", "imaginary_mode_cm-1": "34i", "enthalpy_over_the_free_reactants_at_298_K_kJ_mol": {"ωB97M-V": 79.2, "PW6B95-D3(BJ)": 78.6, "PBE0-D3(BJ)": 77.5, "r²SCAN-D4": 80.9, "range": "3.4 kJ/mol, 4% of their mean size", "signs": "agree"}, "of_which_zero_point_kJ_mol": 3.3, "entropy_at_298_K_J_mol_K": -183.9, "parting": ["Rh–O 2.15 Å, order 0.21", "Si–H 1.67 Å, order 0.44"], "forming": ["Rh–H 1.68 Å, order 0.47", "Si–O 1.76 Å, order 0.79"], "other_bonds_between_the_two": ["Rh–Si 2.98 Å, order 0.18"], "charge_on_the_first_reactants_atoms_e": 0.17, "structure_Å": "Rh 0.00 0.00 0.00; C -1.01 -0.52 -1.53; O -1.61 -0.81 -2.45; C -0.48 1.76 -0.19; O -0.78 2.86 -0.28; O 0.67 -2.03 0.20; C 0.46 -3.02 0.89; C -0.26 -3.10 2.14; H -0.58 -4.08 2.49; C -0.61 -1.99 2.85; O -0.21 -0.77 2.62; C -1.57 -2.09 4.05; F -2.68 -1.39 3.78; F -1.00 -1.59 5.14; F -1.92 -3.36 4.30; C 1.00 -4.37 0.35; F -0.02 -5.24 0.22; F 1.88 -4.89 1.21; F 1.58 -4.22 -0.84; Cl 3.14 -0.57 1.51; Si 1.42 -0.12 2.62; H 1.80 -0.99 3.76; H 0.93 0.67 1.23; Cl 1.40 1.74 3.47"}], "lowest_complexes_found": [{"what": "the products' complex", "enthalpy_over_the_free_reactants_at_298_K_kJ_mol": {"ωB97M-V": 0.6, "PW6B95-D3(BJ)": 16.6, "PBE0-D3(BJ)": 16.1, "r²SCAN-D4": 15.7, "range": "16.0 kJ/mol, 131% of their mean size", "signs": "too near zero to tell"}, "entropy_at_298_K_J_mol_K": -172.7, "parting": ["Rh–O 2.95 Å, order 0.00; summed over that group's 2 donor atoms, 0.03", "Si–H 4.74 Å, order 0.00"], "forming": ["Rh–H 1.60 Å, order 0.82", "Si–O 1.64 Å, order 1.12"], "charge_on_the_first_reactants_atoms_e": -0.08}]}], "rates": {"°C": [100, 200, 300, 400], "log10_rate_constant_cm3_per_molecule_and_s": {"ωB97M-V": [-27.2, -24.8, -23.3, -22.1], "PW6B95-D3(BJ)": [-27.2, -24.8, -23.2, -22.1], "PBE0-D3(BJ)": [-27.0, -24.6, -23.1, -22.0], "r²SCAN-D4": [-27.5, -25.0, -23.4, -22.3], "range": [0.5, 0.4, 0.3, 0.3]}, "ωB97M-V_log10_chance_per_collision": [-17.6, -15.3, -13.7, -12.6], "ωB97M-V_limited_at_300_°C_by": "a saddle", "ωB97M-V_tunnelling_factor_at_the_highest_saddle": [1.0, 1.0, 1.0, 1.0]}, "run_times": ["search over shapes, conformers and spins, with the learned potential OrbMol-v2, 4 runs (5 to 19 atoms): 13 to 96 s each on 4 vCPUs (AMD EPYC, Intel Xeon).", "ωB97X-D3(BJ) relaxations and vibrations, and single points in four functionals, in PySCF, 2 runs (18 to 19 atoms): 1,766 to 2,607 s each on 32 vCPUs (AMD EPYC, Intel Xeon).", "ωB97X-D3(BJ) relaxations and vibrations, and single points in four functionals, in PySCF (5 atoms): 66 s on 4 vCPUs (AMD EPYC).", "ωB97X-D3(BJ) relaxations and vibrations, and single points in four functionals, in PySCF (6 atoms): 927 s on 16 vCPUs (AMD EPYC).", "search for a reaction's path, with the learned potential OrbMol-v2, 2 runs (24 atoms): 1,379 to 1,928 s each on 16 vCPUs (AMD EPYC).", "ωB97X-D3(BJ) saddle search and vibrations, and single points in four functionals, in PySCF (24 atoms): 7,652 s on 32 vCPUs (AMD EPYC).", "ωB97X-D3(BJ) relaxation of a complex, its vibrations, and single points in four functionals, in PySCF (24 atoms): 10,417 s on 32 vCPUs (AMD EPYC)."]}